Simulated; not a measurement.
{"formula": "Sr3In2As4", "space_group": "C2/c", "property": "band gap", "method": {"name": "HSE06, without phonons or spin–orbit coupling, but for the values that name the coupling", "program": "dft", "known_error": "In our tests on 150 semiconductors to which it gave 1 to 4 eV, HSE06 missed the measured gap by 0.3 eV on average, and was up to about 1 eV too narrow in ionic ones."}, "caution": "The crystal's structure or ground state is in some doubt; see the notes after the results.", "structure": {"cell": {"a": 13.756, "b": 10.799, "c": 7.013, "beta": 91.74}, "sites": [["Sr", "4e", 0, 0.0987, 0.25], ["Sr", "8f", 0.1221, 0.3731, 0.968], ["In", "8f", 0.2028, 0.1239, 0.592], ["As", "8f", 0.1085, 0.3317, 0.4732], ["As", "8f", 0.1524, 0.0926, 0.9464]], "relaxed_in": "r²SCAN+rVV10", "starting_structure": "a guess, made by putting other elements into another crystal's structure, and relaxing or resizing it with learned potentials"}, "values": {"band_gap_eV": 1.23, "gap_type": "direct", "valence_top_at": "Γ", "conduction_bottom_at": "Γ", "least_direct_gap_eV": 1.23, "band_gap_with_spin_orbit_eV": 1.2}, "ground_state": {"method": "r²SCAN+rVV10", "program": "dft", "energy_above_hull_meV_per_atom": 22, "band_gap_eV": 1.04, "magnetic_order": "none"}, "notes_on_the_results": {"notes": ["The gap with spin–orbit coupling is HSE06's, less the 0.03 eV that the coupling takes from the gap in r²SCAN on this structure.", "The remaining notes are on the crystal's structure and ground state.", "The crystal lies 22 meV per atom above another structure of this formula, one built by analogy with a form of Sr₃In₂P₄, in space group Pnnm."]}, "run_times": {"this_property": ["HSE06 single point with band energies (18 atoms, 36 k-points, bands at 3 k-points): 35 s on 32 vCPUs (AMD EPYC).", "r²SCAN single point (18 atoms, 24 k-points): 14 s on 4 vCPUs (AMD EPYC).", "r²SCAN single point (18 atoms, 90 k-points): 14 s on 16 vCPUs (AMD EPYC).", "r²SCAN single point with band energies (18 atoms, 24 k-points, bands at 50 k-points): 15 s on 16 vCPUs (AMD EPYC).", "r²SCAN single point with band energies (18 atoms, 24 k-points, bands at 5 k-points): 11 s on 4 vCPUs (Intel Xeon).", "r²SCAN+SOC single point with band energies (18 atoms, 24 k-points, with a search for the band edges over many further k-points): 26 s on 16 vCPUs (AMD EPYC).", "Together these used 35 vCPU-minutes.", "Of these, the runs added for a study of the band edges with spin–orbit coupling (methods run: r²SCAN, r²SCAN+SOC) used 16 vCPU-minutes.", "A calculation may also rest on runs that weren't added for it."]}}